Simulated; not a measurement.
{"material": "P6₃/mmc Co(0001) on F-43m CdS(110)", "family": "metals on semiconductors and insulators", "design": {"substrate": "CdS F-43m", "film": "Co", "fit": 1}, "method": "One abrupt interface between two stoichiometric slabs in vacuum, at 0 K, with the film strained to the substrate. Indices are on the axes of each space group's standard setting. Each crystal was relaxed beforehand in r²SCAN+rVV10 in VASP. The learned potential PET-MAD ranked its faces and endings, and with D3 chose the arrangement, and but for magnetic metals and some other magnets set the film's thinning and inner displacements and each slab's far face, which DFT holds as they are. r²SCAN+rVV10 in our DFT code (PAW, 480 eV, dipole correction) relaxed up to 6 Å on each side of the interface, and the same atoms of each slab alone, for up to three pairs of endings. The values are those of the pair with the highest work of separation less the cost of its two cuts, which is the potential's less what the bare slabs gain in DFT. Band edges are those of the unstrained bulk crystals in HSE06, plus any spin–orbit shift from r²SCAN in VASP, lined up by the atoms' potentials in each slab's middle, and followed to the interface along any field there.", "check_against_measurements": {"summary": "The barriers were compared with published measurements on 249 pairs, whatever face was measured and with a pair's two barriers related by its measured gap, and were 0.45 eV off for electrons and 0.53 for holes (root mean square), with the largest misses on wide gaps. Their differences between two substrates under one metal beat predicting none, though for electrons only narrowly without the gaps of over 5 eV, but those between two metals on one substrate didn't: they were 0.44 eV off against 0.38, though 70% of those measured at 0.2 eV or more had the right sign. The works were compared with those of 62 pairs, mostly from liquid drops on ceramics or glass and then raised by 28% (the median by which the solid metals' calculated surface energies exceed their liquids' measured surface tensions), and were 0.76 J/m² too high on average, most of all on nitrides, SiC and diamond, and their differences were worse than predicting none (1.04 against 0.54 J/m²). The dipole is unchecked. Where two metals' barriers were calculated to differ by 0.65 eV or more, the measured difference was typically a third of that, so a ranking of metals is the calculation's, and may not hold in real contacts. The 25 electron barriers that were calculated at 0.6 eV or less, with 1.5 eV or more for holes, were 0.5 eV too low on average. About a fifth of the library was added after this comparison: most of its magnets, ordered alloys and semimetals, every crystal of over 24 atoms, and those with Pr, Nd or a noble gas. Eleven electron barriers with those metals, seven of them Cr's, were then 0.77 eV off, or 0.43 without Cr on BN, which was 2.2 eV too low. Three more were stopped unfinished.", "properties": {"electron barrier": {"bar": "missed, with an error in a change of substrate of 0.63 eV, against a bar of 0.40 and 1.31 for predicting no change", "least_change_taken_as_resolved": "0.65 eV"}, "hole barrier": {"bar": "missed, with an error in a change of substrate of 0.80 eV, against a bar of 0.40 and 1.71 for predicting no change", "least_change_taken_as_resolved": "0.8 eV"}}, "failed": {"a barrier's change between two metals on one substrate": "an error of 0.44 eV, against a bar of 0.40 and 0.38 for predicting no change", "work of separation": "an error in a change of 1.04 J/m², against a bar of 0.45 and 0.54 for predicting no change"}}, "known_limit": "Against measurements of liquid metals on crystals with a gap, this method's works of separation did worse than predicting no change. They are those of ideal, clean faces, and can be many times the measured ones, above all on diamond, SiC and nitrides. Our DFT code often warns that a k-mesh, which is shifted off Γ, lacks the crystal's symmetry. For 107 bulk crystals with that warning, the HSE06 gaps were within 0.1 eV of VASP's. Its effect on the slabs is untested.", "warnings": ["Nothing tests how far the two crystals would react in time, or whether this interface could be grown. Other faces, endings or oxygen contents can give very different values."], "caution": "Some of these results are doubtful; see the notes after them.", "substrate": {"formula": "CdS", "space_group": "F-43m", "lattice_lengths_A": [5.862, 5.862, 5.862], "face": "(110)", "cells_in_the_ending": 1, "outer_planes_before_relaxing": "CdS, CdS at 2.1 Å", "on_the_relaxed_bare_face": "each element's outermost atom lies at a depth of 0.0 Å for S and 0.7 Å for Cd", "hse06_gap_eV": 2.11, "r2scan_rvv10_gap_without_spin_orbit_coupling_eV": 1.5, "spin_orbit_coupling_included": true, "bare_ionisation_energy_eV": 6.69, "bare_electron_affinity_eV": 4.58}, "film": {"formula": "Co", "space_group": "P6_3/mmc", "lattice_lengths_A": [2.466, 2.466, 4.003], "face": "(0001)", "cells_in_the_ending": 1, "outer_planes_before_relaxing": "Co, Co at 2.0 Å", "note": "The lattice lengths are the unstrained crystal's, and the bare levels the strained film's.", "bare_work_function_eV": 5.26}, "fit": "10 cells of Co(0001) on 2 of CdS(110), with [1-100] along [1-10], in 48.6 Å² and 104 atoms; the film is strained by −3.0% and −4.9% in the plane and +4.3% along its normal", "values": {"electron_barrier_eV": -0.17, "hole_barrier_eV": 2.28, "work_of_separation_J_per_m2": 1.55, "shortest_distance_across_A": 2.29, "interface_dipole_eV": 0.85}, "standard_errors": {"electron_barrier_eV": 0.2, "hole_barrier_eV": 0.2, "interface_dipole_eV": 0.2}, "definitions": {"electron_barrier_eV": "The substrate's conduction edge less the Fermi level.", "hole_barrier_eV": "The Fermi level less the substrate's valence edge.", "work_of_separation_J_per_m2": "The energy to part the interface into two relaxed slabs, with the film still strained.", "shortest_distance_across_A": "The shortest distance between an atom of the substrate and one of the film.", "interface_dipole_eV": "How far joining raises the film's levels against the substrate's, from where a common vacuum level puts them.", "standard_errors": "Rough allowances for tied endings, a field in a slab, charge in r²SCAN's bands or a semimetal's gap on the k-mesh. They aren't statistical, and leave out the method's own error."}, "search": ["the learned potential PET-MAD, with D3's dispersion, relaxed 32 placings, and has a work of separation of 1.95 J/m² for this one", "CdS ends, before relaxing and in one cell of its face, in CdS, CdS at 2.1 Å", "Co ends, before relaxing and in one cell of its face, in Co, Co at 2.0 Å", "the potential has no spin, and was given Ni in place of Co", "in the search, ferromagnetic Co kept its bulk's structure throughout"], "other_endings": [], "bonding": "shortest distance across 2.29 Å (Co–S, the film's atom first); contacts within 1.17 times their covalent radii and 0.7 Å of both atoms' shortest: Co–S 12.3 per nm² at 2.29–2.36 Å, Co–Cd 12.3 per nm² at 2.60–2.68 Å", "structure": {"cell_A": [[4.145, 0.0, 0.0], [0.0, 11.724, 0.0], [0.0, 0.0, 48.0]], "symbols": "Cd S Cd S Cd S Cd S Cd S Cd S Cd S Cd S Cd S Cd S Cd S Cd S Cd S Cd S Cd S Cd S Cd S Cd S Cd S Cd S Cd S Cd S Co Co Co Co Co Co Co Co Co Co Co Co Co Co Co Co Co Co Co Co Co Co Co Co Co Co Co Co Co Co Co Co Co Co Co Co Co Co Co Co Co Co Co Co Co Co Co Co Co Co Co Co Co Co Co Co Co Co Co Co", "substrate_atoms": 44, "positions_from_the_learned_potential_A": [[0.01, 0.44, 7.95], [2.08, 1.59, 7.3], [2.08, 2.96, 9.4], [0.01, 4.42, 9.56], [0.0, 0.05, 11.63], [2.08, 1.51, 11.54], [2.07, 2.93, 13.64], [0.0, 4.4, 13.64], [0.0, 0.0, 15.71], [2.07, 1.47, 15.71], [2.07, 2.93, 17.79], [0.0, 4.4, 17.79], [0.0, 0.0, 19.86], [2.07, 1.47, 19.86], [2.07, 2.93, 21.93], [0.0, 4.4, 21.93], [4.14, 0.07, 23.91], [2.07, 1.5, 24.06], [2.17, 2.93, 26.13], [0.09, 4.37, 25.92], [3.87, 11.3, 28.1], [2.34, 2.07, 28.57], [0.01, 6.3, 7.95], [2.08, 7.45, 7.3], [2.08, 8.83, 9.4], [0.01, 10.28, 9.56], [0.0, 5.91, 11.63], [2.08, 7.37, 11.54], [2.07, 8.79, 13.64], [0.0, 10.26, 13.64], [0.0, 5.86, 15.71], [2.07, 7.33, 15.71], [2.07, 8.79, 17.79], [0.0, 10.26, 17.79], [0.0, 5.86, 19.86], [2.07, 7.33, 19.86], [2.07, 8.79, 21.93], [0.0, 10.26, 21.93], [4.14, 5.93, 23.91], [2.07, 7.36, 24.05], [1.96, 8.79, 26.12], [4.03, 10.24, 25.92], [0.24, 5.44, 28.1], [1.77, 7.93, 28.57], [3.78, 11.39, 40.7], [3.09, 0.84, 38.61], [3.78, 11.39, 36.52], [3.09, 0.84, 34.44], [3.78, 11.39, 32.35], [3.09, 0.84, 30.26], [3.78, 2.01, 40.7], [3.09, 3.18, 38.61], [3.78, 2.01, 36.52], [3.09, 3.18, 34.44], [3.78, 2.01, 32.35], [3.09, 3.18, 30.26], [1.71, 0.84, 40.7], [1.02, 2.01, 38.61], [1.71, 0.84, 36.52], [1.02, 2.01, 34.44], [1.71, 0.84, 32.35], [1.02, 2.01, 30.26], [3.78, 4.35, 40.7], [3.09, 5.53, 38.61], [3.78, 4.35, 36.52], [3.09, 5.53, 34.44], [3.78, 4.35, 32.35], [3.09, 5.53, 30.26], [1.71, 3.18, 40.7], [1.02, 4.35, 38.61], [1.71, 3.18, 36.52], [1.02, 4.35, 34.44], [1.71, 3.18, 32.35], [1.02, 4.35, 30.26], [3.78, 6.7, 40.7], [3.09, 7.87, 38.61], [3.78, 6.7, 36.52], [3.09, 7.87, 34.44], [3.78, 6.7, 32.35], [3.09, 7.87, 30.26], [1.71, 5.53, 40.7], [1.02, 6.7, 38.61], [1.71, 5.53, 36.52], [1.02, 6.7, 34.44], [1.71, 5.53, 32.35], [1.02, 6.7, 30.26], [3.78, 9.04, 40.7], [3.09, 10.22, 38.61], [3.78, 9.04, 36.52], [3.09, 10.22, 34.44], [3.78, 9.04, 32.35], [3.09, 10.22, 30.26], [1.71, 7.87, 40.7], [1.02, 9.04, 38.61], [1.71, 7.87, 36.52], [1.02, 9.04, 34.44], [1.71, 7.87, 32.35], [1.02, 9.04, 30.26], [1.71, 10.22, 40.7], [1.02, 11.39, 38.61], [1.71, 10.22, 36.52], [1.02, 11.39, 34.44], [1.71, 10.22, 32.35], [1.02, 11.39, 30.26]], "relaxed_positions_A": [[0.01, 0.44, 7.95], [2.08, 1.59, 7.3], [2.08, 2.96, 9.4], [0.01, 4.42, 9.56], [0.0, 0.05, 11.63], [2.08, 1.51, 11.54], [2.07, 2.93, 13.64], [0.0, 4.4, 13.64], [0.0, 0.0, 15.71], [2.07, 1.47, 15.71], [2.07, 2.93, 17.79], [0.0, 4.4, 17.79], [0.0, 0.0, 19.86], [2.07, 1.47, 19.86], [2.07, 2.93, 21.93], [0.0, 4.4, 21.93], [4.12, 0.08, 23.92], [2.05, 1.51, 24.02], [2.15, 2.96, 26.1], [0.08, 4.43, 25.94], [3.98, 11.23, 28.18], [2.3, 1.9, 28.4], [0.01, 6.3, 7.95], [2.08, 7.45, 7.3], [2.08, 8.83, 9.4], [0.01, 10.28, 9.56], [0.0, 5.91, 11.63], [2.08, 7.37, 11.54], [2.07, 8.79, 13.64], [0.0, 10.26, 13.64], [0.0, 5.86, 15.71], [2.07, 7.33, 15.71], [2.07, 8.79, 17.79], [0.0, 10.26, 17.79], [0.0, 5.86, 19.86], [2.07, 7.33, 19.86], [2.07, 8.79, 21.93], [0.0, 10.26, 21.93], [4.15, 5.94, 23.93], [2.08, 7.37, 24.02], [1.98, 8.82, 26.1], [4.05, 10.28, 25.92], [0.09, 5.42, 28.19], [1.77, 7.75, 28.4], [3.79, 11.39, 40.64], [3.1, 0.84, 38.56], [3.79, 11.39, 36.47], [3.08, 0.84, 34.45], [3.79, 11.4, 32.41], [3.1, 0.82, 30.31], [3.79, 2.01, 40.64], [3.1, 3.18, 38.56], [3.79, 2.01, 36.47], [3.07, 3.17, 34.46], [3.81, 2.02, 32.29], [3.09, 3.22, 30.09], [1.72, 0.84, 40.64], [1.03, 2.01, 38.56], [1.72, 0.84, 36.47], [1.0, 2.01, 34.41], [1.74, 0.84, 32.36], [1.03, 1.99, 30.32], [3.79, 4.35, 40.64], [3.1, 5.52, 38.56], [3.79, 4.35, 36.47], [3.09, 5.53, 34.45], [3.79, 4.34, 32.41], [3.05, 5.48, 30.5], [1.72, 3.18, 40.64], [1.03, 4.35, 38.56], [1.72, 3.18, 36.47], [1.01, 4.35, 34.45], [1.76, 3.17, 32.31], [0.99, 4.34, 30.47], [3.79, 6.7, 40.64], [3.1, 7.87, 38.56], [3.79, 6.7, 36.47], [3.07, 7.87, 34.43], [3.81, 6.71, 32.37], [3.09, 7.86, 30.26], [1.72, 5.52, 40.64], [1.03, 6.7, 38.56], [1.72, 5.52, 36.47], [1.01, 6.71, 34.45], [1.71, 5.54, 32.43], [1.0, 6.67, 30.35], [3.79, 9.04, 40.64], [3.1, 10.21, 38.56], [3.79, 9.04, 36.47], [3.09, 10.21, 34.44], [3.83, 9.03, 32.34], [3.08, 10.2, 30.47], [1.72, 7.87, 40.64], [1.03, 9.04, 38.56], [1.72, 7.87, 36.47], [1.0, 9.04, 34.46], [1.75, 7.88, 32.26], [1.0, 9.08, 30.15], [1.72, 10.21, 40.64], [1.03, 11.39, 38.56], [1.72, 10.21, 36.47], [1.02, 11.39, 34.45], [1.72, 10.19, 32.4], [1.01, 11.35, 30.49]], "largest_force_eV_per_A": 0.065}, "notes_on_the_results": {"warnings": ["The Fermi level has reached r²SCAN's own conduction band, whose carriers hold it back, so the barriers are less sure. The edges are read just behind the relaxed atoms.", "A negative barrier's size isn't reliable, since the edges were corrected after the charge had settled, and the k-mesh misses the band's extremum. It means that there is little or no barrier, and that the other is about the gap."]}, "run_times": ["structure search with the learned potential PET-MAD and D3 (104 atoms): 98 s on 16 vCPUs (Intel Xeon).", "r²SCAN+rVV10 potentials and edges of a bulk crystal in our DFT code (2 atoms): 13 s on 16 vCPUs (Intel Xeon).", "HSE06 band edges of a bulk crystal in our DFT code (2 atoms): 7 s on 16 vCPUs (Intel Xeon).", "r²SCAN+rVV10 relaxation of a slab in our DFT code, 3 runs (44 to 104 atoms): 43 to 1,814 s each on 16 vCPUs (AMD EPYC).", "r²SCAN+rVV10 single point of a slab in our DFT code (104 atoms): 883 s on 60 vCPUs (Intel Xeon).", "r²SCAN+rVV10 single point of a slab in our DFT code, 2 runs (44 to 60 atoms): 59 to 96 s each on 16 vCPUs (AMD EPYC)."]}